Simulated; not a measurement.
{"series": "Adsorption of iPrOH on H-ended Si", "what_changes": "the face", "about": "These values are gathered from the members' own records, and the series may have further members that aren't given here. A pair of members is compared in the methods that have both. The methods disagree on it if two put it in opposite orders, each by more than any stated margin, and it's otherwise too close to tell if one is within that margin. Signs are counted likewise. A percentage is null where the mean size is within the margin. Agreement between methods doesn't show that they're right.", "quantities": [{"quantity": "adsorption energy, in eV", "methods_and_checks": ["Plane-wave PAW DFT, with one adsorbate in a periodic slab's cell. A learned potential proposed the poses, r²SCAN+rVV10 relaxed the best, and the other functionals took its lowest structure, which they relaxed again on metals and left as it was elsewhere, so another form may be lower in them. Each value is for the lowest structure found in which the adsorbate stays whole, counted from the clean slab and the free adsorbate, and is negative for binding. A member that reacted in every start, or in effect in its lowest structure, is missing. Reactions weren't searched for and no barrier was calculated, so a member with no remark on a lower product may be only metastable too. Members can also differ in their cell, as each one's coverage shows, and unlike surfaces in their slab's thickness and in how fully they're ended."], "members": [{"member": "Si(100)-(2×1), with one H on each dimer atom", "note": "0.8 per nm²; no bond to the surface; its class is unchecked against measurements", "r²SCAN+rVV10": -0.35, "rev-vdW-DF2": -0.32, "RPBE-D3": -0.29, "HSE06-D3": -0.37, "ωB97M-V": -0.43}, {"member": "Si(110), with one H on each top Si atom", "note": "0.8 per nm²; no bond to the surface; its class is unchecked against measurements", "r²SCAN+rVV10": -0.3, "rev-vdW-DF2": -0.28, "RPBE-D3": -0.27, "HSE06-D3": -0.31, "ωB97M-V": -0.34}, {"member": "Si(111), with one H on each top Si atom", "note": "0.9 per nm²; no bond to the surface; its class is unchecked against measurements", "r²SCAN+rVV10": -0.26, "rev-vdW-DF2": -0.27, "RPBE-D3": -0.26, "HSE06-D3": -0.32, "ωB97M-V": -0.32}], "agreement": {"margin": 0.05, "all methods": {"on_each_member's_sign": {"agree": 3, "disagree": 0}, "on_each_pair's_order": {"agree": 0, "disagree": 0, "too_close_to_tell": 3}}, "rev-vdW-DF2 against r²SCAN+rVV10": {"on_each_member's_sign": {"agree": 3, "disagree": 0}, "on_each_pair's_order": {"agree": 0, "disagree": 0, "too_close_to_tell": 3}, "mean_difference": 0.0133, "mean_absolute_difference_as_percent_of_the_mean_size": 6.6, "mean_absolute_difference_in_changes_between_members_as_percent_of_their_mean_size": 44.4}, "RPBE-D3 against r²SCAN+rVV10": {"on_each_member's_sign": {"agree": 3, "disagree": 0}, "on_each_pair's_order": {"agree": 0, "disagree": 0, "too_close_to_tell": 3}, "mean_difference": 0.03, "mean_absolute_difference_as_percent_of_the_mean_size": 9.9, "mean_absolute_difference_in_changes_between_members_as_percent_of_their_mean_size": 66.7}, "HSE06-D3 against r²SCAN+rVV10": {"on_each_member's_sign": {"agree": 3, "disagree": 0}, "on_each_pair's_order": {"agree": 0, "disagree": 0, "too_close_to_tell": 3}, "mean_difference": -0.03, "mean_absolute_difference_as_percent_of_the_mean_size": 9.9, "mean_absolute_difference_in_changes_between_members_as_percent_of_their_mean_size": 55.6}, "ωB97M-V against r²SCAN+rVV10": {"on_each_member's_sign": {"agree": 3, "disagree": 0}, "on_each_pair's_order": {"agree": 1, "disagree": 0, "too_close_to_tell": 2}, "mean_difference": -0.06, "mean_absolute_difference_as_percent_of_the_mean_size": 19.8, "mean_absolute_difference_in_changes_between_members_as_percent_of_their_mean_size": 44.4}}}]}